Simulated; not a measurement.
{"series": "Paramagnetic pairs with an interstitial Ni in silicon, at the charge 0", "what_changes": "its partner (a small v is a vacancy)", "about": "These values are gathered from the members' own records, and the series may have further members that aren't given here. A pair of members is compared in the methods that have both. The methods disagree on it if two put it in opposite orders, each by more than any stated margin, and it's otherwise too close to tell if one is within that margin. Signs are counted likewise. A percentage is null where the mean size is within the margin. Agreement between methods doesn't show that they're right.", "quantities": [{"quantity": "the principal hyperfine coupling of ²⁹Si, for the shell and along the axis where it's largest in HSE06, in MHz", "methods_and_checks": ["These are calculated by DFT in VASP, in HSE06, a dielectric-dependent PBE0, r²SCAN and PBEsol, all at HSE06's static structure, with no spin–orbit coupling. Even in the hybrids, a small isotropic part can be off by tens of per cent or more for that reason, as each record's tests on radicals show. Each cell has one k-point. For the same spin density a coupling goes as 1/S. Against measured couplings, HSE06's median error in size was 7% for nuclei other than transition-metal guests' own, which passed our check, and 39% for those, which missed it: d³ and d⁵ ions were too small, and the d⁷ and d⁸ ions of Co, Ni and Cu too large."], "members": [{"member": "Al_Si, S = 1/2", "note": "the PAW file's error in its metal's a is large", "HSE06": -31.7, "DD-PBE0": -24.3, "r²SCAN": -33.4, "PBEsol": -20.2}, {"member": "B_Si, S = 1/2", "note": "no value for DD-PBE0, r²SCAN and PBEsol, whose state differs from HSE06's; the PAW file's error in its metal's a is large", "HSE06": -29.7}, {"member": "Ga_Si, S = 1/2", "note": "the PAW file's error in its metal's a is large", "HSE06": -33.8, "DD-PBE0": -25.4, "r²SCAN": -34.9, "PBEsol": -20.8}, {"member": "In_Si, S = 1/2", "note": "the PAW file's error in its metal's a is large", "HSE06": -29.6, "DD-PBE0": -22.5, "r²SCAN": -31.6, "PBEsol": -19.5}, {"member": "Zn_Si, S = 1", "note": "another state is close; the PAW file's error in its metal's a is large", "HSE06": -62.4, "DD-PBE0": -57.3, "r²SCAN": -61.0, "PBEsol": -49.3}], "agreement": {"margin": 1.0, "all methods": {"on_each_member's_sign": {"agree": 4, "disagree": 0}, "on_each_pair's_order": {"agree": 4, "disagree": 0, "too_close_to_tell": 2}}, "DD-PBE0 against HSE06": {"on_each_member's_sign": {"agree": 4, "disagree": 0}, "on_each_pair's_order": {"agree": 6, "disagree": 0}, "mean_difference": 7.0, "mean_absolute_difference_as_percent_of_the_mean_size": 17.8, "mean_absolute_difference_in_changes_between_members_as_percent_of_their_mean_size": 10.1}, "r²SCAN against HSE06": {"on_each_member's_sign": {"agree": 4, "disagree": 0}, "on_each_pair's_order": {"agree": 6, "disagree": 0}, "mean_difference": -0.85, "mean_absolute_difference_as_percent_of_the_mean_size": 3.9, "mean_absolute_difference_in_changes_between_members_as_percent_of_their_mean_size": 10.7}, "PBEsol against HSE06": {"on_each_member's_sign": {"agree": 4, "disagree": 0}, "on_each_pair's_order": {"agree": 4, "disagree": 0, "too_close_to_tell": 2}, "mean_difference": 11.9, "mean_absolute_difference_as_percent_of_the_mean_size": 30.3, "mean_absolute_difference_in_changes_between_members_as_percent_of_their_mean_size": 10.4}}}]}